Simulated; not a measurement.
{"property": "local vibrational modes of a defect", "host": "monoclinic HfO₂", "formula": "HfO2", "defect": "Si on a site of Hf paired with Ti on a site of Hf", "symbol": "Si_Hf–Ti_Hf", "charge": "-1", "space_group_of_the_host": "P2_1/c", "series": ["Local modes of Si on a site of Hf paired with another defect, in monoclinic HfO₂", "Local modes of Si_Hf–Ti_Hf in monoclinic HfO₂, by charge", "Local modes of Si_Hf–Ti_Hf(-1) across hosts"], "method": "Every value is calculated by DFT, and not measured, in the plane-wave PAW program VASP 6.6.1, and is in the meta-GGA r²SCAN unless it's under another method's name. The cell has 96 sites, on the lattice of r²SCAN in our DFT code, with one mean-value k-point, a cutoff of 500 eV and the PAW files Hf_sv_GW, O_GW_new, Si and Ti_sv_GW. Its charge has a uniform background, and its forces no correction for that. Each run began with a rough one in PBEsol, from neutral atoms, whose mismatch in charge can set off a BRMIX warning there. The form and spin that it starts from were the lowest at this charge in HSE06, in a search of many sites, shapes and spins in our DFT code, on an earlier build, in which this charge is stable for some Fermi levels. That leaves out states whose carrier spreads into the host's bands. Such a search misses a lower form in about 4% of cases. r²SCAN relaxed that start, and moved the light atom (Si#1) by ±0.02 Å along three axes. The other force constants began as the perfect supercell's in r²SCAN, with guessed springs for new bonds. Those that a local mode needs were then calculated, by further moves along it, until at least 95% of it lay along calculated moves. That analysis is by our own code. To compare methods, the screened hybrid HSE06 and the GGAs PBEsol and RPBE were each set to relax the defect in that cell, and to move it there along the highest of those modes, up to three (only the highest of a degenerate set), allowing for a small change in their shape. All keep that one lattice. Each method's own would change its values. There is no dispersion term, spin–orbit coupling, temperature or zero-point expansion of the lattice.", "lab_check": "For modes of heavier atoms, r²SCAN passed a check against 45 measured lines in semiconductors, with none in an oxide. It found no mode for one. Its harmonic values of the rest were 2.0% off on average and 9% at worst, and its changes between defects in one host were 8% off, with the right sign in 269 of the 270 that were over 3%. HSE06 was about 2% off, and PBEsol and RPBE 3 to 4% too low. Over both H and heavier atoms, 45 isotope shifts were 4.6% off. Most of the measured lines were read in abstracts, reviews and tables, and no mode in a gap of the host's bands was among them.", "known_error": "In 95 defects in oxides, nitrides and other crystals with wide gaps, a cell of about twice this size changed local modes by 0.5% on average and 2.6% at most, but for one that relaxed otherwise. A 2×2×2 k-mesh changed those of about 120 defects by 0.2% on average and 3% at most. Harder PAW files at 950 eV changed 115 defects' modes by 0.5% on average and 7% at most. Moving every atom changed three defects' by at most 0.2%. A mode near a band's edge can count as local in one cell and not in another, and one can be missed if it's weakly localised, above all in a gap, or if it lies mostly on a displaced neighbour. Under 1,000 cm⁻¹ HSE06's values, which come from its forces, are now and then rough. ", "definitions": "A local mode here lies outside the perfect crystal's phonon bands (over 1% above their top, or in a gap and 2.5% clear of them), and has at least 30% of its kinetic energy on the light atoms and their neighbours. The defect's other atoms may have modes of their own, which are given apart, and only where they were calculated and lie over 2% above the bands. The point group is that of the atoms within about 3 Å of the defect, to 0.05 Å. Modes that it makes degenerate are given as one, at their mean, since the cell's shape and its k-points can split them, and can lower the point group too. Wavenumbers are harmonic unless they're called anharmonic, and are for each element's commonest isotope. Whether a mode shows in infrared absorption or Raman scattering isn't calculated. A light atom's force constants and own wavenumbers are with every other atom held, along its three principal axes, and aren't lines of a spectrum. Its quartiles are those of the wavenumbers among which its kinetic energy along that axis is shared once all atoms move. Inside the host's bands these are rough, since they rest mostly on the perfect crystal's force constants, and are no sharp lines. A small v is a vacancy.", "structure_in_r²SCAN": {"shape": "One Si lies 0.76 Å from a 7-fold site of Hf, with 4 O at 1.64 to 1.73 Å and 1 Ti at 2.84 Å. One Ti lies on a 7-fold site of Hf, with 7 O at 2.00 to 2.29 Å and 1 Si at 2.84 Å. Those two atoms are 2.84 Å apart.", "point_group": "C1", "atoms_Å": {"Si#1": "0.000 0.000 0.000", "O#2": "-0.608 -1.074 1.085", "O#3": "-0.986 1.323 0.112", "O#4": "-0.490 -0.456 -1.513", "O#5": "1.601 -0.552 -0.336", "Ti#6": "-2.013 0.833 -1.824"}, "largest_force_left_eV/Å": 0.004}, "electrons_in_r²SCAN": {"net_spin_μB": 1, "moments_in_the_atoms'_spheres_μB": {"Ti#6": 0.81}, "least_gap_within_one_spin_at_the_k_point_eV": 0.93, "energies_of_other_net_spins_above_it_unrelaxed_eV": {"3 μB": 4.47}}, "top_of_the_host's_phonon_bands_in_r²SCAN": "820 cm⁻¹, from the force constants of a perfect cell of 144 sites. Those lack the long-range field of the longest longitudinal optical waves, which may lie higher, or in a gap. Without that field a gap among the optical bands can also close, and a mode in it then isn't listed.", "local_modes": [{"r²SCAN_wavenumber_cm⁻¹": 901, "degeneracy": 1, "lies": "10% above the host's phonon bands", "motion": "It mainly stretches O#2–Si#1.", "shares_of_its_kinetic_energy": {"O#2": 0.47, "Si#1": 0.33, "O#4": 0.1}, "moves_for_a_longest_of_1": {"Si#1": "0.04 0.32 -0.55", "O#2": "-0.35 -0.65 0.68", "O#3": "0.09 -0.14 -0.03", "O#4": "0.11 0.16 0.42"}, "changes_of_bonds_with_those_moves": {"Si#1–O#2": 1.59, "Si#1–O#3": -0.36, "Si#1–O#4": -0.87, "Si#1–Ti#6": -0.44}, "isotopes_in_r²SCAN": [{"change": "³⁰Si in place of ²⁸Si at Si#1", "wavenumber_cm⁻¹": 891, "shift_cm⁻¹": -9.7}, {"change": "¹⁸O in place of ¹⁶O at O#2", "wavenumber_cm⁻¹": 887, "shift_cm⁻¹": -13.5}], "by_method_cm⁻¹": {"r²SCAN": 901, "HSE06": 915, "PBEsol": 865, "RPBE": 841}, "methods'_range_as_%_of_their_mean": 8.4}, {"r²SCAN_wavenumber_cm⁻¹": 878, "degeneracy": 1, "lies": "7% above the host's phonon bands", "motion": "It mainly stretches O#3–Si#1.", "shares_of_its_kinetic_energy": {"O#3": 0.52, "Si#1": 0.2, "O#2": 0.11, "O#4": 0.1}, "moves_for_a_longest_of_1": {"Si#1": "0.39 -0.24 -0.03", "O#2": "-0.17 -0.30 0.30", "O#3": "-0.53 0.83 0.16", "O#4": "-0.08 -0.17 -0.40", "O#5": "-0.06 0.03 0.00"}, "changes_of_bonds_with_those_moves": {"Si#1–O#2": 0.46, "Si#1–O#3": 1.42, "Si#1–O#4": 0.46, "Si#1–O#5": -0.51, "Si#1–Ti#6": 0.32}, "isotopes_in_r²SCAN": [{"change": "³⁰Si in place of ²⁸Si at Si#1", "wavenumber_cm⁻¹": 873, "shift_cm⁻¹": -5.1}, {"change": "¹⁸O in place of ¹⁶O at O#3", "wavenumber_cm⁻¹": 847, "shift_cm⁻¹": -31.0}], "by_method_cm⁻¹": {"r²SCAN": 878, "HSE06": 890, "PBEsol": 844, "RPBE": 852}, "methods'_range_as_%_of_their_mean": 5.3}, {"r²SCAN_wavenumber_cm⁻¹": 858, "degeneracy": 1, "lies": "5% above the host's phonon bands, but so near them that the longest longitudinal optical waves, which the cell lacks, may reach it", "motion": "It mainly stretches O#4–Si#1.", "shares_of_its_kinetic_energy": {"O#4": 0.45, "Si#1": 0.26, "O#2": 0.1, "O#5": 0.05, "O#3": 0.04}, "moves_for_a_longest_of_1": {"Si#1": "-0.04 0.46 0.34", "O#2": "-0.17 -0.32 0.30", "O#3": "0.15 -0.27 -0.06", "O#4": "-0.25 -0.36 -0.90", "O#5": "0.29 -0.13 -0.02", "Ti#6": "-0.01 0.04 0.04"}, "changes_of_bonds_with_those_moves": {"Si#1–O#2": 0.53, "Si#1–O#3": -0.72, "Si#1–O#4": 1.42, "Si#1–O#5": 0.57}, "isotopes_in_r²SCAN": [{"change": "³⁰Si in place of ²⁸Si at Si#1", "wavenumber_cm⁻¹": 850, "shift_cm⁻¹": -7.8}, {"change": "¹⁸O in place of ¹⁶O at O#4", "wavenumber_cm⁻¹": 832, "shift_cm⁻¹": -25.9}], "by_method_cm⁻¹": {"r²SCAN": 858, "HSE06": 874, "PBEsol": 822, "RPBE": 814}, "methods'_range_as_%_of_their_mean": 7.1}], "light_atoms_in_r²SCAN": [{"atom": "Si#1", "neighbours_Å": {"O#2": 1.643, "O#3": 1.654, "O#4": 1.655, "O#5": 1.726, "Ti#6": 2.841}, "principal_axes": [{"axis": "0.43 -0.74 0.52", "force_constant_eV/Å²": 41.4, "own_wavenumber_cm⁻¹": 634, "quartiles_cm⁻¹": [400, 530, 880]}, {"axis": "-0.48 0.29 0.82", "force_constant_eV/Å²": 39.9, "own_wavenumber_cm⁻¹": 623, "quartiles_cm⁻¹": [380, 530, 860]}, {"axis": "0.76 0.60 0.23", "force_constant_eV/Å²": 26.2, "own_wavenumber_cm⁻¹": 504, "quartiles_cm⁻¹": [210, 390, 670]}]}], "bonds_by_method_Å": {"mean from Si#1 to O#2, O#3 and O#4": {"r²SCAN": 1.651, "HSE06": 1.646, "PBEsol": 1.666, "RPBE": 1.673}}, "host_crystal": {"primitive_cell_Å": ["5.1136 0.0000 -0.0068", "0.0000 5.1816 0.0000", "-0.8647 0.0000 5.2237"], "supercell_matrices": {"96 sites": [[0, 0, -2], [2, 0, 1], [-1, -2, 0]]}}, "run_times": ["r²SCAN relaxation, force constants and local modes, in VASP, in the small cell (96 atoms): 5,260 s on 32 vCPUs (AMD EPYC).", "HSE06 relaxation and displacements, in VASP, in the small cell (96 atoms): 34,697 s on 32 vCPUs (AMD EPYC).", "PBEsol relaxation and displacements, in VASP, in the small cell (96 atoms): 1,954 s on 32 vCPUs (AMD EPYC).", "RPBE relaxation and displacements, in VASP, in the small cell (96 atoms): 3,428 s on 32 vCPUs (AMD EPYC).", "r²SCAN single point at another spin, in VASP, in the small cell (96 atoms): 520 s on 32 vCPUs (AMD EPYC)."]}